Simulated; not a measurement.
{"series": "Wet etching of SiH₂(GeH₃)–GeH₃ by H₂O₂, as an oxidant", "what_changes": "the number of explicit waters", "about": "These values are gathered from the members' own records, and the series may have further members that aren't given here. A pair of members is compared in the methods that have both. The methods disagree on it if two put it in opposite orders, each by more than any stated margin, and it's otherwise too close to tell if one is within that margin. Signs are counted likewise. A percentage is null where the mean size is within the margin. Agreement between methods doesn't show that they're right.", "quantities": [{"quantity": "the free-energy barrier at 25 °C, in kJ/mol, as the largest rise from the separate reactants, their complex or an intermediate", "methods_and_checks": ["Each cluster is a free molecule, whose name gives the bond that breaks after a dash, or as atoms 1 and 2 of its SMILES, and one step's rate isn't a film's etch rate. The functionals' values are def2-TZVPD single points by PySCF 2.15.1, in SMD water unless another continuum is named, on B3LYP-D4's structures, which a learned potential proposed, and with B3LYP-D4's vibrations. Any CCSD(T) is Psi4 1.11's DLPNO, with MP2's correction to the basis limit and ωB97M-V's solvation. The separate reactants are the cluster alone, and the etchant with its waters, each at 1 mol/L but for water, which is pure. Every method's barrier is along the path whose top is the lowest found by ωB97M-V, though it may start from a minimum beside that path, and every method's highest free energy is on that same path, which needn't be the lowest by the other methods. These calculations missed their check against measurements. ωB97M-V's barriers are 13 kJ/mol (17%) off on average for molecules in water, and order 49 of 53 clearly different pairs rightly, but its differences are about as far off as the measured ones are large. Against films' etch rates it's 27 kJ/mol (30%) off for Si, Ge and their compounds, and 44 (54%) too low for metals' oxides. It orders only 24 of 35 clear pairs of films rightly, and wrongly makes nitride faster than silica in dilute HF, and Ge slower than Si in H₂O₂.", "In our oxidations by peroxides, ωB97M-V is on average 14 kJ/mol (about 12% of the barrier) above CCSD(T) at 100 highest saddles whose O–O is over 1.7 Å, by up to 49, but on average level with it at 292 shorter ones. So a barrier with a long O–O is probably too high, and its choice between two mechanisms with unlike O–O lengths is unreliable.", "The products' complex is the lowest oxidised form that was found, which may lie further steps beyond the last saddle."], "members": [{"member": "no further water molecules", "note": "Oxidation in one step. Its record lists a doubt.", "ωB97M-V": 163.6, "LC-ωPBE-D3(BJ)": 179.6, "ωB97M-V in C-PCM": 173.5}, {"member": "1 further water molecule", "note": "Oxidation in one step.", "ωB97M-V": 139.7, "PBE0-D3(BJ)": 142.2, "r²SCAN-D4": 133.6, "LC-ωPBE-D3(BJ)": 149.7, "CCSD(T)": 151.1, "ωB97M-V in C-PCM": 148.2}, {"member": "2 further water molecules", "note": "Oxidation in several steps.", "ωB97M-V": 137.1, "PBE0-D3(BJ)": 122.8, "LC-ωPBE-D3(BJ)": 158.5, "ωB97M-V in C-PCM": 142.2}, {"member": "3 further water molecules", "note": "Oxidation in several steps.", "ωB97M-V": 129.0, "PBE0-D3(BJ)": 115.1, "r²SCAN-D4": 90.6, "LC-ωPBE-D3(BJ)": 145.4, "CCSD(T)": 132.1, "ωB97M-V in C-PCM": 137.3}, {"member": "4 further water molecules", "note": "Oxidation in one step.", "ωB97M-V": 129.0, "PBE0-D3(BJ)": 112.8, "r²SCAN-D4": 82.4, "LC-ωPBE-D3(BJ)": 147.1, "ωB97M-V in C-PCM": 141.8}, {"member": "6 further water molecules", "note": "Oxidation in several steps. Its record lists a doubt.", "ωB97M-V": 124.8, "PBE0-D3(BJ)": 109.0, "r²SCAN-D4": 77.9, "LC-ωPBE-D3(BJ)": 144.2, "ωB97M-V in C-PCM": 130.1}]}, {"quantity": "the path's highest free energy above the separate reactants at 25 °C, in kJ/mol", "methods_and_checks": ["Each cluster is a free molecule, whose name gives the bond that breaks after a dash, or as atoms 1 and 2 of its SMILES, and one step's rate isn't a film's etch rate. The functionals' values are def2-TZVPD single points by PySCF 2.15.1, in SMD water unless another continuum is named, on B3LYP-D4's structures, which a learned potential proposed, and with B3LYP-D4's vibrations. Any CCSD(T) is Psi4 1.11's DLPNO, with MP2's correction to the basis limit and ωB97M-V's solvation. The separate reactants are the cluster alone, and the etchant with its waters, each at 1 mol/L but for water, which is pure. Every method's barrier is along the path whose top is the lowest found by ωB97M-V, though it may start from a minimum beside that path, and every method's highest free energy is on that same path, which needn't be the lowest by the other methods. These calculations missed their check against measurements. ωB97M-V's barriers are 13 kJ/mol (17%) off on average for molecules in water, and order 49 of 53 clearly different pairs rightly, but its differences are about as far off as the measured ones are large. Against films' etch rates it's 27 kJ/mol (30%) off for Si, Ge and their compounds, and 44 (54%) too low for metals' oxides. It orders only 24 of 35 clear pairs of films rightly, and wrongly makes nitride faster than silica in dilute HF, and Ge slower than Si in H₂O₂.", "In our oxidations by peroxides, ωB97M-V is on average 14 kJ/mol (about 12% of the barrier) above CCSD(T) at 100 highest saddles whose O–O is over 1.7 Å, by up to 49, but on average level with it at 292 shorter ones. So a barrier with a long O–O is probably too high, and its choice between two mechanisms with unlike O–O lengths is unreliable.", "The products' complex is the lowest oxidised form that was found, which may lie further steps beyond the last saddle."], "members": [{"member": "no further water molecules", "ωB97M-V": 163.6, "LC-ωPBE-D3(BJ)": 179.6, "ωB97M-V in C-PCM": 173.5}, {"member": "1 further water molecule", "ωB97M-V": 139.7, "PBE0-D3(BJ)": 142.2, "r²SCAN-D4": 133.6, "LC-ωPBE-D3(BJ)": 149.7, "CCSD(T)": 151.1, "ωB97M-V in C-PCM": 148.2}, {"member": "2 further water molecules", "ωB97M-V": 137.1, "PBE0-D3(BJ)": 122.8, "LC-ωPBE-D3(BJ)": 158.5, "ωB97M-V in C-PCM": 142.2}, {"member": "3 further water molecules", "ωB97M-V": 129.0, "PBE0-D3(BJ)": 115.1, "r²SCAN-D4": 90.6, "LC-ωPBE-D3(BJ)": 145.4, "CCSD(T)": 132.1, "ωB97M-V in C-PCM": 137.3}, {"member": "4 further water molecules", "ωB97M-V": 129.0, "PBE0-D3(BJ)": 112.8, "r²SCAN-D4": 82.4, "LC-ωPBE-D3(BJ)": 147.1, "ωB97M-V in C-PCM": 141.8}, {"member": "6 further water molecules", "ωB97M-V": 124.8, "PBE0-D3(BJ)": 109.0, "r²SCAN-D4": 77.9, "LC-ωPBE-D3(BJ)": 144.2, "ωB97M-V in C-PCM": 130.1}]}]}